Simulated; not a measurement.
{"series": "Reactions of SiF4 in the gas: insertion at Si–F", "what_changes": "the other molecule", "about": "These values are gathered from the members' own records, and the series may have further members that aren't given here. A pair of members is compared in the methods that have both. The methods disagree on it if two put it in opposite orders, each by more than any stated margin, and it's otherwise too close to tell if one is within that margin. Signs are counted likewise. A percentage is null where the mean size is within the margin. Agreement between methods doesn't show that they're right.", "quantities": [{"quantity": "the reaction's enthalpy at 298 K, in kJ/mol", "methods_and_checks": ["Single points in def2-TZVPD in PySCF, on ωB97X-D3(BJ) structures (or in a few cases ωB97X-V's) that the learned potential OrbMol-v2 proposed, with harmonic thermal terms. Each is one reaction of free molecules in the gas, which was listed by rule, and the pair may react faster in another way. Against measurements on small molecules, ωB97M-V missed three of our five marks. Its reaction enthalpies are off by 7 kJ/mol on average (8%) in 27 cases with no transition metal, which passed, and by 20 (24%) in 14 with one, which missed. Its 16 rates of abstraction are off threefold on average, which passed. Its 12 other rates are off twentyfold, and their changes between like cases by 106%, which missed. The worst are its only two of transition metals: Ti(NMe2)4 with NH3 is ten million times too slow, for no known reason, and Fe(CO)4 with H2, which changes spin, 20,000 times too fast. Its 20 activation energies are off by 7 kJ/mol (42%), which missed. In that order CCSD(T), which lacks that Ti case, is off by 6%, 16%, elevenfold, eightfold and 21%. Four more cases have no calculated rate. Nearly all the rates are of silanes and germanes, and none is of Mo, W, Ru, Rh or Ir, nor of an exchange between centres, a silylation, an addition to an oxo or a transfer of O."], "members": [{"member": "SiF4 + GeH2 → GeH2FSiF3", "note": "Its own record has doubts.", "ωB97M-V": -56.4, "PW6B95-D3(BJ)": -62.2, "PBE0-D3(BJ)": -78.4, "r²SCAN-D4": -77.7}, {"member": "SiF4 + SiCl2 → SiCl2FSiF3", "note": "Its own record has doubts.", "ωB97M-V": -101.8, "PW6B95-D3(BJ)": -109.9, "PBE0-D3(BJ)": -125.7, "r²SCAN-D4": -127.1}, {"member": "SiF4 + SiF2 → SiF3SiF3", "note": "Its own record has doubts.", "ωB97M-V": -98.1, "PW6B95-D3(BJ)": -111.7, "PBE0-D3(BJ)": -127.4, "r²SCAN-D4": -131.7}, {"member": "SiF4 + SiH2 → SiH2FSiF3", "note": "Its own record has doubts.", "ωB97M-V": -178.0, "PW6B95-D3(BJ)": -191.8, "PBE0-D3(BJ)": -203.5, "r²SCAN-D4": -204.7}, {"member": "SiF4 + SiHCl → SiHClFSiF3", "note": "Its own record has doubts.", "ωB97M-V": -146.3, "PW6B95-D3(BJ)": -156.7, "PBE0-D3(BJ)": -170.6, "r²SCAN-D4": -172.3}], "agreement": {"margin": 4.0, "all methods": {"on_each_member's_sign": {"agree": 5, "disagree": 0}, "on_each_pair's_order": {"agree": 9, "disagree": 0, "too_close_to_tell": 1}}, "PW6B95-D3(BJ) against ωB97M-V": {"on_each_member's_sign": {"agree": 5, "disagree": 0}, "on_each_pair's_order": {"agree": 9, "disagree": 0, "too_close_to_tell": 1}, "mean_difference": -10.3, "mean_absolute_difference_as_percent_of_the_mean_size": 8.9, "mean_absolute_difference_in_changes_between_members_as_percent_of_their_mean_size": 7.4}, "PBE0-D3(BJ) against ωB97M-V": {"on_each_member's_sign": {"agree": 5, "disagree": 0}, "on_each_pair's_order": {"agree": 9, "disagree": 0, "too_close_to_tell": 1}, "mean_difference": -25.0, "mean_absolute_difference_as_percent_of_the_mean_size": 21.5, "mean_absolute_difference_in_changes_between_members_as_percent_of_their_mean_size": 5.6}, "r²SCAN-D4 against ωB97M-V": {"on_each_member's_sign": {"agree": 5, "disagree": 0}, "on_each_pair's_order": {"agree": 9, "disagree": 0, "too_close_to_tell": 1}, "mean_difference": -26.6, "mean_absolute_difference_as_percent_of_the_mean_size": 22.9, "mean_absolute_difference_in_changes_between_members_as_percent_of_their_mean_size": 8.9}}}, {"quantity": "the enthalpy of the fastest path's highest saddle over the free reactants at 298 K, in kJ/mol", "methods_and_checks": ["Single points in def2-TZVPD in PySCF, on ωB97X-D3(BJ) structures (or in a few cases ωB97X-V's) that the learned potential OrbMol-v2 proposed, with harmonic thermal terms. Each is one reaction of free molecules in the gas, which was listed by rule, and the pair may react faster in another way. Against measurements on small molecules, ωB97M-V missed three of our five marks. Its reaction enthalpies are off by 7 kJ/mol on average (8%) in 27 cases with no transition metal, which passed, and by 20 (24%) in 14 with one, which missed. Its 16 rates of abstraction are off threefold on average, which passed. Its 12 other rates are off twentyfold, and their changes between like cases by 106%, which missed. The worst are its only two of transition metals: Ti(NMe2)4 with NH3 is ten million times too slow, for no known reason, and Fe(CO)4 with H2, which changes spin, 20,000 times too fast. Its 20 activation energies are off by 7 kJ/mol (42%), which missed. In that order CCSD(T), which lacks that Ti case, is off by 6%, 16%, elevenfold, eightfold and 21%. Four more cases have no calculated rate. Nearly all the rates are of silanes and germanes, and none is of Mo, W, Ru, Rh or Ir, nor of an exchange between centres, a silylation, an addition to an oxo or a transfer of O."], "members": [{"member": "SiF4 + GeH2 → GeH2FSiF3", "note": "Its own record has doubts.", "ωB97M-V": 41.2, "PW6B95-D3(BJ)": 34.0, "PBE0-D3(BJ)": 28.8, "r²SCAN-D4": 21.6}, {"member": "SiF4 + SiCl2 → SiCl2FSiF3", "note": "Its own record has doubts.", "ωB97M-V": 74.2, "PW6B95-D3(BJ)": 67.0, "PBE0-D3(BJ)": 60.4, "r²SCAN-D4": 53.8}, {"member": "SiF4 + SiF2 → SiF3SiF3", "note": "Its own record has doubts.", "ωB97M-V": 82.9, "PW6B95-D3(BJ)": 73.5, "PBE0-D3(BJ)": 66.8, "r²SCAN-D4": 57.8}, {"member": "SiF4 + SiH2 → SiH2FSiF3", "note": "Its own record has doubts.", "ωB97M-V": 10.5, "PW6B95-D3(BJ)": 2.3, "PBE0-D3(BJ)": -0.9, "r²SCAN-D4": -6.8}, {"member": "SiF4 + SiHCl → SiHClFSiF3", "note": "Its own record has doubts.", "ωB97M-V": 34.8, "PW6B95-D3(BJ)": 27.1, "PBE0-D3(BJ)": 21.9, "r²SCAN-D4": 15.3}], "agreement": {"margin": 4.0, "all methods": {"on_each_member's_sign": {"agree": 4, "disagree": 1}, "on_each_pair's_order": {"agree": 9, "disagree": 0, "too_close_to_tell": 1}}, "PW6B95-D3(BJ) against ωB97M-V": {"on_each_member's_sign": {"agree": 4, "disagree": 0, "too_close_to_tell": 1}, "on_each_pair's_order": {"agree": 10, "disagree": 0}, "mean_difference": -7.94, "mean_absolute_difference_as_percent_of_the_mean_size": 16.3, "mean_absolute_difference_in_changes_between_members_as_percent_of_their_mean_size": 2.9}, "PBE0-D3(BJ) against ωB97M-V": {"on_each_member's_sign": {"agree": 4, "disagree": 0, "too_close_to_tell": 1}, "on_each_pair's_order": {"agree": 10, "disagree": 0}, "mean_difference": -13.3, "mean_absolute_difference_as_percent_of_the_mean_size": 27.3, "mean_absolute_difference_in_changes_between_members_as_percent_of_their_mean_size": 5.9}, "r²SCAN-D4 against ωB97M-V": {"on_each_member's_sign": {"agree": 4, "disagree": 1}, "on_each_pair's_order": {"agree": 9, "disagree": 0, "too_close_to_tell": 1}, "mean_difference": -20.4, "mean_absolute_difference_as_percent_of_the_mean_size": 41.8, "mean_absolute_difference_in_changes_between_members_as_percent_of_their_mean_size": 9.0}}}]}